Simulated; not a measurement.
{"formula": "BaCuInSn2", "space_group": "Imm2", "property": "plasma frequency and Fermi velocity", "method": {"name": "r²SCAN", "program": "The DFT code and BoltzTraP2 26.3.1", "known_error": "In our tests on 28 metals, its plasma frequencies missed the measured ones by 13% in the median and were mostly too high, most of all in the magnets Fe and FeSn, at 1.7 and 2.6 times the measured."}, "notes": ["BoltzTraP2 interpolated the bands from 13328 irreducible k-points. The sums over the Fermi surface are at 300 K, without spin–orbit coupling. The plasma frequency is Drude's, unscreened. All electrons are taken to have one mean free path λ, which isn't calculated. Correlations that make electrons heavier are left out."], "structure": {"cell": {"a": 4.789, "b": 4.914, "c": 11.336}, "sites": [["Ba", "2a", 0, 0, 0], ["Cu", "2a", 0, 0, 0.36], ["In", "2b", 0, 0.5, 0.2593], ["Sn", "2a", 0, 0, 0.5916], ["Sn", "2b", 0, 0.5, 0.7531]], "relaxed_in": "r²SCAN", "starting_structure": "a guess, made by putting other elements into another crystal's structure, and relaxing or resizing it with learned potentials"}, "values": {"plasma_frequency_eV": 3.94, "rms_fermi_velocity_1e5_m_per_s": 7.3, "resistivity_times_mean_free_path_1e-16_ohm_m2": 24.6, "lowest_plasma_frequency_eV": 3.15, "highest_plasma_frequency_eV": 4.72, "resistivity_times_mean_free_path_along_best_axis_1e-16_ohm_m2": 18.0, "resistivity_times_mean_free_path_along_worst_axis_1e-16_ohm_m2": 33.7}, "ground_state": {"method": "r²SCAN", "program": "dft", "energy_above_hull_meV_per_atom": 2, "magnetic_order": "none"}, "notes_on_the_results": {"notes": ["The plasma frequency is 4.72 eV along b, 3.78 along a and 3.15 along c, with a root mean square of 3.94. On their own k-mesh, these sums have 0.30 states per eV and atom at the Fermi level.", "The resistivity times λ is 18.0 × 10⁻¹⁶ Ω m² along b, 27.3 along a and 33.7 along c, with a harmonic mean of 24.6."]}, "run_times": {"this_property": ["r²SCAN single point with band energies, 2 runs (5 atoms, 320 k-points): 26 s (bands at 110 k-points) and 40 s (bands at 258 k-points) on 4 vCPUs (AMD EPYC).", "r²SCAN single point with band energies, 14 runs (5 atoms, 320 k-points): from 20 s (bands at 320 k-points) to 88 s (bands at 2,665 k-points) on 16 vCPUs (AMD EPYC), summing to 11 min.", "BoltzTraP2, band interpolation and Boltzmann transport, 4 runs (5 atoms, 4 bands): from 10 s (110 irreducible k-points) to 28 s (1,752 irreducible k-points) on 4 vCPUs (AMD EPYC), summing to 61 s.", "BoltzTraP2, band interpolation and Boltzmann transport, 2 runs (5 atoms, 4 bands): 78 s (4,911 irreducible k-points) and 12 min (13,328 irreducible k-points) on 32 vCPUs.", "Together these used 10 vCPU-hours."]}}